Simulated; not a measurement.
{"series": "Diffusion of Sb in place of Si, with one Si vacancy, along grain boundaries of WSi2 (C11b)", "what_changes": "the boundary", "about": "These values are gathered from the members' own records, and the series may have further members that aren't given here. A pair of members is compared in the methods that have both. The methods disagree on it if two put it in opposite orders, each by more than any stated margin, and it's otherwise too close to tell if one is within that margin. Signs are counted likewise. A percentage is null where the mean size is within the margin. Agreement between methods doesn't show that they're right.", "quantities": [{"quantity": "migration barrier in the easiest direction, in eV", "methods_and_checks": ["r²SCAN forms and saddles in the DFT code, from a learned potential's search, with the other methods as single points on those structures, scaled to their own lattices. They're at 0 K, with one defect in a small periodic cell. Each migration barrier counts from the lowest state in its own cell, so a boundary that binds the mover can have a higher one than the crystal and still carry more. A migration barrier leaves out the cost of forming the defect. Antisites weren't sought beside a guest, while one of the host's own defects stands for any small group that was found with that atom less or more. Too few measurements could be compared to pass or fail our migration barriers in conducting compounds. The mean error of r²SCAN was 1.56 eV for 3 loosely measured activation energies of guests in films of TiN (205% of their size, with all of ours too high). Such measurements disagree widely, and a film may have open gaps between its grains."], "members": [{"member": "(103)[010] symmetric tilt boundary", "r²SCAN": 1.83, "PBEsol": 1.64, "RPBE": 1.6}, {"member": "(211) twin boundary", "r²SCAN": 2.24, "PBEsol": 2.4, "RPBE": 2.21}, {"member": "(112)[1-10] symmetric tilt boundary", "r²SCAN": 3.24, "PBEsol": 3.22, "RPBE": 2.99}, {"member": "(114)[1-10] symmetric tilt boundary", "r²SCAN": 2.98, "PBEsol": 3.01, "RPBE": 2.81}], "agreement": {"margin": 0.05, "all methods": {"on_each_member's_sign": {"agree": 4, "disagree": 0}, "on_each_pair's_order": {"agree": 6, "disagree": 0}}, "PBEsol against r²SCAN": {"on_each_member's_sign": {"agree": 4, "disagree": 0}, "on_each_pair's_order": {"agree": 6, "disagree": 0}, "mean_difference": -0.005, "mean_absolute_difference_as_percent_of_the_mean_size": 3.9, "mean_absolute_difference_in_changes_between_members_as_percent_of_their_mean_size": 22.1}, "RPBE against r²SCAN": {"on_each_member's_sign": {"agree": 4, "disagree": 0}, "on_each_pair's_order": {"agree": 6, "disagree": 0}, "mean_difference": -0.17, "mean_absolute_difference_as_percent_of_the_mean_size": 6.6, "mean_absolute_difference_in_changes_between_members_as_percent_of_their_mean_size": 14.5}}}, {"quantity": "segregation energy of the lowest state, in eV (negative where it's bound)", "methods_and_checks": [{"for": ["(103)[010] symmetric tilt boundary", "(211) twin boundary", "(114)[1-10] symmetric tilt boundary"], "about": "r²SCAN forms and saddles in the DFT code, from a learned potential's search, with the other methods as single points on those structures, scaled to their own lattices. They're at 0 K, with one defect in a small periodic cell. Each migration barrier counts from the lowest state in its own cell, so a boundary that binds the mover can have a higher one than the crystal and still carry more. A migration barrier leaves out the cost of forming the defect. Antisites weren't sought beside a guest, while one of the host's own defects stands for any small group that was found with that atom less or more. Too few measurements could be compared to pass or fail our migration barriers in conducting compounds. The mean error of r²SCAN was 1.56 eV for 3 loosely measured activation energies of guests in films of TiN (205% of their size, with all of ours too high). Such measurements disagree widely, and a film may have open gaps between its grains. The perfect crystal's energy, from which a segregation energy counts, is corrected to a cell of 432 sites, by a method's own change there, or else by that of r²SCAN (or RPBE, for RPBE+D4). In MoSi2 and WSi2 a defect's energy can converge slowly with the cell's size. So a weak binding's sign may differ at a lower coverage. "}, {"for": ["(112)[1-10] symmetric tilt boundary"], "about": "r²SCAN forms and saddles in the DFT code, from a learned potential's search, with the other methods as single points on those structures, scaled to their own lattices. They're at 0 K, with one defect in a small periodic cell. Each migration barrier counts from the lowest state in its own cell, so a boundary that binds the mover can have a higher one than the crystal and still carry more. A migration barrier leaves out the cost of forming the defect. Antisites weren't sought beside a guest, while one of the host's own defects stands for any small group that was found with that atom less or more. Too few measurements could be compared to pass or fail our migration barriers in conducting compounds. The mean error of r²SCAN was 1.56 eV for 3 loosely measured activation energies of guests in films of TiN (205% of their size, with all of ours too high). Such measurements disagree widely, and a film may have open gaps between its grains. In MoSi2 and WSi2 a defect's energy can converge slowly with the cell's size. So a weak binding's sign may differ at a lower coverage. For Si sites at this twin the two cells' errors mostly cancel, so the perfect crystal's usual cell is kept. "}], "members": [{"member": "(103)[010] symmetric tilt boundary", "r²SCAN": -1.2, "PBEsol": -1.07, "RPBE": -1.01}, {"member": "(211) twin boundary", "r²SCAN": -1.47, "PBEsol": -1.55, "RPBE": -1.42}, {"member": "(112)[1-10] symmetric tilt boundary", "r²SCAN": -3.17, "PBEsol": -3.21, "RPBE": -2.95}, {"member": "(114)[1-10] symmetric tilt boundary", "r²SCAN": -2.86, "PBEsol": -2.93, "RPBE": -2.71}], "agreement": {"margin": 0.05, "all methods": {"on_each_member's_sign": {"agree": 4, "disagree": 0}, "on_each_pair's_order": {"agree": 6, "disagree": 0}}, "PBEsol against r²SCAN": {"on_each_member's_sign": {"agree": 4, "disagree": 0}, "on_each_pair's_order": {"agree": 6, "disagree": 0}, "mean_difference": -0.015, "mean_absolute_difference_as_percent_of_the_mean_size": 3.7, "mean_absolute_difference_in_changes_between_members_as_percent_of_their_mean_size": 9.0}, "RPBE against r²SCAN": {"on_each_member's_sign": {"agree": 4, "disagree": 0}, "on_each_pair's_order": {"agree": 6, "disagree": 0}, "mean_difference": 0.152, "mean_absolute_difference_as_percent_of_the_mean_size": 7.0, "mean_absolute_difference_in_changes_between_members_as_percent_of_their_mean_size": 7.5}}}, {"quantity": "migration barrier in the easiest direction less the perfect crystal's, in eV", "methods_and_checks": ["r²SCAN forms and saddles in the DFT code, from a learned potential's search, with the other methods as single points on those structures, scaled to their own lattices. They're at 0 K, with one defect in a small periodic cell. Each migration barrier counts from the lowest state in its own cell, so a boundary that binds the mover can have a higher one than the crystal and still carry more. A migration barrier leaves out the cost of forming the defect. Antisites weren't sought beside a guest, while one of the host's own defects stands for any small group that was found with that atom less or more. Too few measurements could be compared to pass or fail our migration barriers in conducting compounds. The mean error of r²SCAN was 1.56 eV for 3 loosely measured activation energies of guests in films of TiN (205% of their size, with all of ours too high). Such measurements disagree widely, and a film may have open gaps between its grains."], "members": [{"member": "(103)[010] symmetric tilt boundary", "r²SCAN": 0.77, "PBEsol": 0.58, "RPBE": 0.62}, {"member": "(211) twin boundary", "r²SCAN": 1.18, "PBEsol": 1.35, "RPBE": 1.23}, {"member": "(112)[1-10] symmetric tilt boundary", "r²SCAN": 2.18, "PBEsol": 2.16, "RPBE": 2.01}, {"member": "(114)[1-10] symmetric tilt boundary", "r²SCAN": 1.92, "PBEsol": 1.95, "RPBE": 1.83}], "agreement": {"margin": 0.05, "all methods": {"on_each_member's_sign": {"agree": 4, "disagree": 0}, "on_each_pair's_order": {"agree": 6, "disagree": 0}}, "PBEsol against r²SCAN": {"on_each_member's_sign": {"agree": 4, "disagree": 0}, "on_each_pair's_order": {"agree": 6, "disagree": 0}, "mean_difference": -0.0025, "mean_absolute_difference_as_percent_of_the_mean_size": 6.8, "mean_absolute_difference_in_changes_between_members_as_percent_of_their_mean_size": 22.7}, "RPBE against r²SCAN": {"on_each_member's_sign": {"agree": 4, "disagree": 0}, "on_each_pair's_order": {"agree": 6, "disagree": 0}, "mean_difference": -0.09, "mean_absolute_difference_as_percent_of_the_mean_size": 7.6, "mean_absolute_difference_in_changes_between_members_as_percent_of_their_mean_size": 14.5}}}, {"quantity": "activation energy of that mover's dilute flux in the easiest direction less the perfect crystal's, in eV (with the segregation energy counted)", "methods_and_checks": [{"for": ["(103)[010] symmetric tilt boundary", "(114)[1-10] symmetric tilt boundary"], "about": "r²SCAN forms and saddles in the DFT code, from a learned potential's search, with the other methods as single points on those structures, scaled to their own lattices. They're at 0 K, with one defect in a small periodic cell. Each migration barrier counts from the lowest state in its own cell, so a boundary that binds the mover can have a higher one than the crystal and still carry more. A migration barrier leaves out the cost of forming the defect. Antisites weren't sought beside a guest, while one of the host's own defects stands for any small group that was found with that atom less or more. Too few measurements could be compared to pass or fail our migration barriers in conducting compounds. The mean error of r²SCAN was 1.56 eV for 3 loosely measured activation energies of guests in films of TiN (205% of their size, with all of ours too high). Such measurements disagree widely, and a film may have open gaps between its grains. The perfect crystal's energy, from which a segregation energy counts, is corrected to a cell of 432 sites, by a method's own change there, or else by that of r²SCAN (or RPBE, for RPBE+D4). In MoSi2 and WSi2 a defect's energy can converge slowly with the cell's size. So a weak binding's sign may differ at a lower coverage. "}, {"for": ["(112)[1-10] symmetric tilt boundary"], "about": "r²SCAN forms and saddles in the DFT code, from a learned potential's search, with the other methods as single points on those structures, scaled to their own lattices. They're at 0 K, with one defect in a small periodic cell. Each migration barrier counts from the lowest state in its own cell, so a boundary that binds the mover can have a higher one than the crystal and still carry more. A migration barrier leaves out the cost of forming the defect. Antisites weren't sought beside a guest, while one of the host's own defects stands for any small group that was found with that atom less or more. Too few measurements could be compared to pass or fail our migration barriers in conducting compounds. The mean error of r²SCAN was 1.56 eV for 3 loosely measured activation energies of guests in films of TiN (205% of their size, with all of ours too high). Such measurements disagree widely, and a film may have open gaps between its grains. In MoSi2 and WSi2 a defect's energy can converge slowly with the cell's size. So a weak binding's sign may differ at a lower coverage. For Si sites at this twin the two cells' errors mostly cancel, so the perfect crystal's usual cell is kept. "}], "members": [{"member": "(103)[010] symmetric tilt boundary", "r²SCAN": -0.43, "PBEsol": -0.49, "RPBE": -0.38}, {"member": "(112)[1-10] symmetric tilt boundary", "r²SCAN": -0.99, "PBEsol": -1.05, "RPBE": -0.93}, {"member": "(114)[1-10] symmetric tilt boundary", "r²SCAN": -0.94, "PBEsol": -0.98, "RPBE": -0.88}], "agreement": {"margin": 0.05, "all methods": {"on_each_member's_sign": {"agree": 3, "disagree": 0}, "on_each_pair's_order": {"agree": 2, "disagree": 0, "too_close_to_tell": 1}}, "PBEsol against r²SCAN": {"on_each_member's_sign": {"agree": 3, "disagree": 0}, "on_each_pair's_order": {"agree": 2, "disagree": 0, "too_close_to_tell": 1}, "mean_difference": -0.0533, "mean_absolute_difference_as_percent_of_the_mean_size": 6.8, "mean_absolute_difference_in_changes_between_members_as_percent_of_their_mean_size": 3.6}, "RPBE against r²SCAN": {"on_each_member's_sign": {"agree": 3, "disagree": 0}, "on_each_pair's_order": {"agree": 2, "disagree": 0, "too_close_to_tell": 1}, "mean_difference": 0.0567, "mean_absolute_difference_as_percent_of_the_mean_size": 7.2, "mean_absolute_difference_in_changes_between_members_as_percent_of_their_mean_size": 1.8}}}]}